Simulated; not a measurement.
{"formula": "WRh6Zn5", "space_group": "Cmmm", "property": "Bader charges", "method": {"name": "r²SCAN, with Bader's analysis of the density", "program": "our DFT code", "known_error": "In our tests on over 100 crystals, our DFT code's and VASP's mean charges of an element differed by 0.01 e in the median, and by about 0.3 e at most, in perchlorates, where our DFT code's match a calculation with all the electrons."}, "notes": ["A Bader charge is not an oxidation state: in a salt it's usually smaller, and in an alloy it also counts how the atoms share the space.", "Our own script averages the atoms' charges, and gives any maximum of the density on a bond between two like atoms of a non-metal or metalloid to those atoms.", "Electrons between the atoms, as in an electride, count as an atom's unless the density has a maximum there.", "The values leave out spin–orbit coupling."], "values": {"mean_charges_e": {"W": 1.14, "Rh": -0.56, "Zn": 0.44}, "mean_basin_volumes_Å3": {"W": 13.1, "Rh": 16.2, "Zn": 10.6}}, "structure": {"cell": {"a": 4.265, "b": 12.739, "c": 6.002}, "sites": [["W", "2a", 0, 0, 0], ["Rh", "4l", 0, 0.5, 0.2483], ["Rh", "8n", 0, 0.1641, 0.2504], ["Zn", "2d", 0, 0, 0.5], ["Zn", "4i", 0, 0.3305, 0], ["Zn", "4j", 0, 0.333, 0.5]], "relaxed_in": "r²SCAN", "starting_structure": "a guess, made by putting other elements into another crystal's structure, and relaxing or resizing it with learned potentials"}, "ground_state": {"method": "r²SCAN", "program": "our DFT code", "energy_above_hull_meV_per_atom": 0, "magnetic_order": "none"}, "run_times": {"this_property": ["Our DFT code, r²SCAN single point with Bader charges (12 atoms, 540 k-points): 70 s on 4 vCPUs (AMD EPYC)."]}}